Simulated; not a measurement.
{"formula": "Zr3Ir2Si3", "space_group": "Cmcm", "property": "plasma frequency and Fermi velocity", "method": {"name": "r²SCAN", "program": "The DFT code and BoltzTraP2 26.3.1", "known_error": "In our tests on 28 metals, its plasma frequencies missed the measured ones by 13% in the median and were mostly too high, most of all in the magnets Fe and FeSn, at 1.7 and 2.6 times the measured."}, "notes": ["BoltzTraP2 interpolated the bands from 2564 irreducible k-points. The sums over the Fermi surface are at 300 K, without spin–orbit coupling. The plasma frequency is Drude's, unscreened. All electrons are taken to have one mean free path λ, which isn't calculated. Correlations that make electrons heavier are left out."], "values": {"plasma_frequency_eV": 3.24, "rms_fermi_velocity_1e5_m_per_s": 3.36, "resistivity_times_mean_free_path_1e-16_ohm_m2": 17.3, "lowest_plasma_frequency_eV": 3.22, "highest_plasma_frequency_eV": 3.26, "resistivity_times_mean_free_path_along_best_axis_1e-16_ohm_m2": 16.1, "resistivity_times_mean_free_path_along_worst_axis_1e-16_ohm_m2": 18.5}, "structure": {"cell": {"a": 3.948, "b": 10.372, "c": 12.998}, "sites": [["Zr", "4c", 0, 0.1406, 0.25], ["Zr", "8f", 0, 0.4289, 0.1182], ["Ir", "8f", 0, 0.2784, 0.5827], ["Si", "4c", 0, 0.8404, 0.25], ["Si", "8f", 0, 0.1033, 0.042]], "relaxed_in": "r²SCAN", "starting_structure": "a guess, made by putting other elements into another crystal's structure, and relaxing or resizing it with learned potentials"}, "ground_state": {"method": "r²SCAN", "program": "dft", "energy_above_hull_meV_per_atom": 41, "magnetic_order": "none"}, "notes_on_the_results": {"notes": ["The plasma frequency is 3.26 eV along c, 3.23 along b and 3.22 along a, with a root mean square of 3.24. On their own k-mesh, these sums have 0.59 states per eV and atom at the Fermi level.", "The resistivity times λ is 16.1 × 10⁻¹⁶ Ω m² along a, 17.3 along c and 18.5 along b, with a harmonic mean of 17.3."]}, "run_times": {"this_property": ["r²SCAN single point with band energies, 11 runs (16 atoms, 160 k-points): from 14 s (bands at 60 k-points) to 47 s (bands at 980 k-points) on 16 vCPUs (AMD EPYC), summing to 6.2 min.", "BoltzTraP2, band interpolation and Boltzmann transport, 5 runs (16 atoms, 9 bands): from 3 s (60 irreducible k-points) to 40 s (2,564 irreducible k-points) on 4 vCPUs (AMD EPYC), summing to 59 s.", "Together these used 1.7 vCPU-hours."]}}